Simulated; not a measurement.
{"reaction": "TaCl4F + HF → TaCl3F2 + HCl", "what": "Protolysis in the gas: the F of HF takes the place of Cl on Ta, and that leaves with its H.", "about": "One reaction of two uncharged molecules in the gas. The first is a precursor for atomic layer or chemical vapour deposition, a fragment of one or the product of its earlier exchanges, and the other a co-reactant, etchant, by-product or radical that it may meet. Such reactions run where doses overlap, and are only analogues of those on a surface. The reaction was listed by rule, so the same pair may react faster in another way, and its molecules may never have been made. Each is taken as a monomer, though some, such as BH3 and many of Al's, dimerise. Formulas show which atoms are joined, and no multiple bonds.", "method": {"program": "PySCF 2.15.1, in Gaussian basis sets with density fitting. Elements beyond Kr have scalar-relativistic core potentials, and lighter ones no relativity.", "search": "The learned potential OrbMol-v2 searched each molecule's shapes, conformers and spins. It sought the path from random guesses with the bonds half made, and by drawing the free molecules together, and followed each saddle down on both sides. Isomers of one complex are taken to interconvert freely.", "structures": "The lowest few forms of each molecule and the lowest path's saddles were relaxed in ωB97X-D3(BJ), in def2-TZVP with def2-SVP on C and H. So were that path's intermediates, and the reactants' complex and the deepest one where the potential binds them by over 34 kJ/mol, in one whole spin. That functional also gave the harmonic vibrations (by finite differences), the dipoles, the Mayer bond orders and the Hirshfeld charges, whose free atoms are spherical, spin-restricted Hartree–Fock ones.", "energies": "Single points on those structures in def2-TZVPD, with no counterpoise correction. ωB97M-V is the main method, and each molecule has the spin that is lowest in it. Open shells are unrestricted, and so is a singlet saddle, pair's complex or molecule with a partly filled d shell, where ωB97X-D3(BJ) finds that lower. Those states were tested for stability only in that functional, from which the others start. The d⁰ molecules of Cr, Ru and Os were tested too, unless a doubt says otherwise, but are taken as open shells only where all four functionals prefer that by 8 kJ/mol or more, since exact exchange favours it. Other singlet molecules are restricted and untested. r²SCAN has no exact exchange, and usually puts barriers too low. Spin–orbit coupling is left out, but for the levels of free O, OH and halogen atoms, which are from separate first-order PBE0 runs in our DFT code.", "CCSD(T)": "On restricted Hartree–Fock orbitals with a frozen core, in def2-TZVPP, plus MP2's change on going to def2-QZVPP. It isn't extrapolated to a complete basis. Transition metals' outer s and p shells, and the d shells of Ga to Br and In to I, are correlated in these valence bases with no counterpoise correction, which overbinds their saddles and complexes (by up to 26 kJ/mol, or 39%, in a few tests in MP2).", "thermal_terms": "Ideal gases at 1 bar, of rigid rotors with unscaled harmonic vibrations, each in one conformer. The entropy of modes under about 100 cm⁻¹ is damped by Grimme's formula. All the methods share these terms.", "rates": "Transition-state theory from the free reactants over each saddle, with Eckart's tunnelling. That is in series with their meeting, as hard spheres 5 Å across, and with the products' parting, by detailed balance with such a meeting (or for a single product, with its falling apart at kT/h). They're forward rates, in the limit of high pressure, with any complex in a steady state. An error of 10 kJ/mol changes one eightfold at 300 °C. The shared entropies' error can be tenfold too, and isn't in the spread."}, "known_errors": ["Against measurements on small molecules, ωB97M-V missed three of our five marks. Its reaction enthalpies are off by 7 kJ/mol on average (8%) in 27 cases with no transition metal, which passed, and by 20 (24%) in 14 with one, which missed. Its 16 rates of abstraction are off threefold on average, which passed. Its 12 other rates are off twentyfold, and their changes between like cases by 106%, which missed. The worst are its only two of transition metals: Ti(NMe2)4 with NH3 is ten million times too slow, for no known reason, and Fe(CO)4 with H2, which changes spin, 20,000 times too fast. Its 20 activation energies are off by 7 kJ/mol (42%), which missed. In that order CCSD(T), which lacks that Ti case, is off by 6%, 16%, elevenfold, eightfold and 21%. Four more cases have no calculated rate. Nearly all the rates are of silanes and germanes, and none is of Mo, W, Ru, Rh or Ir, nor of an exchange between centres, a silylation, an addition to an oxo or a transfer of O.", "In 47 random cases with a rate, most of them small, a separate search from other random starts gave one over ten times higher in 1 (2%), by 300,000 times, and over ten times lower in 2.", "DFT refines only the potential's lowest saddle for a stage, unless that fails. "], "molecules": {"TaCl4F": {"spin": "singlet", "reacting_bonds": ["Ta–Cl 2.27 Å, order 1.21"], "charges_e": ["Ta +0.67"], "dipole_D": 0.07, "symmetry_number": 3}, "HF": {"spin": "singlet", "reacting_bonds": ["H–F 0.93 Å, order 0.97"], "dipole_D": 1.9, "symmetry_number": 1}, "TaCl3F2": {"spin": "singlet", "reacting_bonds": ["Ta–F 1.88 Å, order 1.06"], "charges_e": ["Ta +0.74"], "dipole_D": 0.01, "symmetry_number": 6}, "HCl": {"spin": "singlet", "reacting_bonds": ["H–Cl 1.28 Å, order 0.99"], "dipole_D": 1.26, "symmetry_number": 1}}, "reaction_enthalpy_at_298_K_kJ_mol": {"ωB97M-V": -41.2, "PW6B95-D3(BJ)": -33.4, "PBE0-D3(BJ)": -30.5, "r²SCAN-D4": -41.0, "CCSD(T)": -33.5, "range": "10.7 kJ/mol, 30% of their mean size", "signs": "agree"}, "of_which_zero_point_kJ_mol": -4.3, "reaction_entropy_at_298_K_J_mol_K": -1.8, "ωB97M-V_reaction_free_energy_at_1_bar_kJ_mol": {"100 °C": -40.6, "200 °C": -40.5, "300 °C": -40.4, "400 °C": -40.2}, "paths": [{"whole_spin": "singlet", "tries": 192, "path": "The lowest found. A lower one may exist.", "stages": [{"saddle_between": "the reactants' complex and the products' complex, by descents in DFT", "imaginary_mode_cm-1": "625i", "enthalpy_over_the_free_reactants_at_298_K_kJ_mol": {"ωB97M-V": -10.5, "PW6B95-D3(BJ)": -4.1, "PBE0-D3(BJ)": -8.1, "r²SCAN-D4": -22.3, "CCSD(T)": -4.9, "range": "18.2 kJ/mol, 182% of their mean size", "signs": "agree"}, "of_which_zero_point_kJ_mol": -3.2, "entropy_at_298_K_J_mol_K": -138.7, "parting": ["Ta–Cl 2.59 Å, order 0.56", "H–F 1.20 Å, order 0.38"], "forming": ["Ta–F 2.09 Å, order 0.54", "H–Cl 1.52 Å, order 0.55"], "charge_on_the_first_reactants_atoms_e": 0.02, "structure_Å": "Ta 0.00 0.00 0.00; Cl -0.90 1.58 1.41; Cl -1.13 -1.74 0.88; Cl -1.94 0.56 -1.61; Cl 2.00 -0.07 1.04; F 0.61 -0.98 -1.47; F 0.40 1.61 -1.27; H -0.70 1.42 -1.72"}], "lowest_complexes_found": [{"what": "the reactants' complex", "enthalpy_over_the_free_reactants_at_298_K_kJ_mol": {"ωB97M-V": -30.7, "PW6B95-D3(BJ)": -26.5, "PBE0-D3(BJ)": -24.2, "r²SCAN-D4": -32.2, "range": "8.0 kJ/mol, 28% of their mean size", "signs": "agree"}, "entropy_at_298_K_J_mol_K": -118.2, "parting": ["Ta–Cl 2.36 Å, order 0.99", "H–F 0.95 Å, order 0.89"], "forming": ["Ta–F 2.41 Å, order 0.23", "H–Cl 2.34 Å, order 0.05"], "charge_on_the_first_reactants_atoms_e": -0.14}]}], "rates": {"°C": [100, 200, 300, 400], "log10_rate_constant_cm3_per_molecule_and_s": {"ωB97M-V": [-12.2, -12.3, -12.3, -12.3], "PW6B95-D3(BJ)": [-13.0, -13.0, -12.9, -12.8], "PBE0-D3(BJ)": [-12.5, -12.6, -12.6, -12.5], "r²SCAN-D4": [-10.6, -11.0, -11.3, -11.4], "CCSD(T)": [-13.0, -12.9, -12.9, -12.8], "range": [2.4, 2.0, 1.6, 1.4]}, "ωB97M-V_log10_chance_per_collision": [-2.9, -3.0, -3.1, -3.2], "ωB97M-V_limited_at_300_°C_by": "a saddle", "ωB97M-V_tunnelling_factor_at_the_highest_saddle": [1.0, 1.0, 1.0, 1.0]}, "doubts": ["Some of these results are doubtful; see the notes after them."], "notes_on_the_results": {"doubts": ["Its highest saddle lies below the free reactants in electronic energy, where transition-state theory overstates the rate. No barrier was sought on the way into the complex before it."]}, "run_times": ["search over shapes, conformers and spins, with the learned potential OrbMol-v2, 4 runs (2 to 6 atoms): 10 to 20 s each on 4 vCPUs (AMD EPYC, Intel Xeon).", "ωB97X-D3(BJ) relaxations and vibrations, and single points in four functionals, in PySCF, 2 runs (6 atoms): 246 to 713 s each on 8 vCPUs (AMD EPYC, Intel Xeon).", "ωB97X-D3(BJ) relaxations and vibrations, and single points in four functionals, in PySCF, 2 runs (2 atoms): 8 to 10 s each on 4 vCPUs (AMD EPYC).", "search for a reaction's path, with the learned potential OrbMol-v2, 2 runs (8 atoms): 160 to 203 s each on 16 vCPUs (AMD EPYC, Intel Xeon).", "ωB97X-D3(BJ) saddle search and vibrations, and single points in four functionals, in PySCF (8 atoms): 1,389 s on 8 vCPUs (Intel Xeon).", "ωB97X-D3(BJ) relaxation of a complex, its vibrations, and single points in four functionals, in PySCF (8 atoms): 736 s on 8 vCPUs (AMD EPYC).", "CCSD(T) in a triple-zeta basis, and MP2 in that and a quadruple-zeta one, in PySCF (8 atoms): 2,270 s on 16 vCPUs (AMD EPYC).", "CCSD(T) in a triple-zeta basis, and MP2 in that and a quadruple-zeta one, in PySCF, 2 runs (6 atoms): 624 to 1,450 s each on 8 vCPUs (AMD EPYC, Intel Xeon).", "CCSD(T) in a triple-zeta basis, and MP2 in that and a quadruple-zeta one, in PySCF, 2 runs (2 atoms): 4 s each on 4 vCPUs (AMD EPYC)."]}